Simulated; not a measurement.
{"title": "Diffusion of Be through TiC, as an interstitial", "series": ["Be in conducting carbides, between the sites", "Guests in TiC, between the sites"], "method": "Plane-wave PAW DFT in our DFT code, in a neutral periodic cell of the ideal crystal, of fixed size, at 0 K, with no zero-point energy or spin–orbit coupling. The learned potential PET-OMat-S 1.0 proposed starting structures, and gives none of the values. r²SCAN relaxed them with quicker settings: a 2×2×2 k-mesh, a smearing of 0.2 eV, coarser grids, larger cores for a host's late metals, and plane waves that fade out around 390 eV. r²SCAN's energies are single points at those structures, on a 6×6×6 mesh (interpolated from a coarser one) with that cutoff at 390 eV and a search for lower electronic and magnetic states, and are extrapolated from a smearing of 0.1 eV to none. PBEsol, RPBE and optB86b-vdW gave single points on the coarse mesh, with spin only where r²SCAN has moments and with those structures stretched to each one's own lattice, and take r²SCAN's correction for the mesh.", "search": "The potential found 6 forms and tried 17 paths between them. r²SCAN then made 10 relaxations, screened the saddles that could matter by single points, and made 1 climbing-image elastic band, from bent starts. No saddle's vibrations were calculated. The search lets the guest push out a host atom that stays near, but adds no other defect to the ideal crystal. This is diffusion through the perfect lattice, while in a real film grain boundaries are often much faster.", "definitions": "The migration barrier is the highest saddle of the lowest path found on which the guest can travel without end, over the defect's lowest form. The highest saddle over the guest's own element is the solution energy plus the barrier. The guest comes from hexagonal close-packed Be. The host's formation energy takes its carbon from diamond. A relaxation volume is by how much the defect would swell a free crystal, and directions are on the conventional cell's three axes.", "known_errors": "Interstitials' barriers in compounds haven't been checked against measurements. In tests, a final mesh 1.6 times as dense moved 9 barriers by 0.01 eV on average (0.4% of their size, and 0.03 eV at most), and 21 vacancies' formation energies by 0.03 eV on average (1.4% of their size, and 0.13 eV at most). Cells of twice the size moved 14 barriers by 0.09 eV on average (3.0% of their size, and 0.39 eV at most), and 12 vacancies' formation energies by 0.07 eV on average (2.3% of their size, and 0.29 eV at most). VASP in our DFT code's place moved 7 barriers by 0.01 eV on average (0.3% of their size, and 0.02 eV at most), and 4 vacancies' formation energies by 0.01 eV on average (0.3% of their size, and 0.02 eV at most). The search can miss a lower path or form. Of 53 routes that a test searched again, twice as hard and with other potentials, 4 ended with a saddle or a resting form over 0.1 eV lower, and 2 with one that much higher, by up to 23% of the barrier. ", "host": {"name": "TiC", "structure": "rock salt", "space_group": "Fm-3m (225)", "r²SCAN lattice constants, Å": [4.328, 4.328, 4.328], "r²SCAN bulk modulus, GPa": 263, "supercell": "128 sites, at least 12.24 Å from their images", "formation energy, eV per atom": {"r²SCAN": -1.04, "PBEsol": -0.93, "RPBE": -0.88, "optB86b-vdW": -0.97}, "r²SCAN mean Bader charges, e": {"Ti": 1.79, "C": -1.79}, "r²SCAN chemical potentials, in eV from the pure elements'": {"Ti-rich (where C vacancies cost nothing)": {"Ti": -1.29, "C": -0.8}, "C-rich": {"Ti": -2.09, "C": 0.0}}}, "values": {"migration barrier, eV": {"r²SCAN": 2.07, "PBEsol": 2.09, "RPBE": 1.94, "optB86b-vdW": 2.0}, "solution energy, eV": {"r²SCAN": 2.37, "PBEsol": 2.35, "RPBE": 2.26, "optB86b-vdW": 2.34}, "highest saddle over the guest's own element, eV": {"r²SCAN": 4.44, "PBEsol": 4.45, "RPBE": 4.2, "optB86b-vdW": 4.33}, "directions": "That barrier is for travel in all three dimensions.", "agreement": "r²SCAN, PBEsol, RPBE and optB86b-vdW put the migration barrier from 1.94 to 2.09 eV, a spread of 7% of r²SCAN's value."}, "rates": {"about": "Each is log₁₀ of a rate in s⁻¹, as ν exp(−E/kT) with that functional's energy. ν is 16 THz, the frequency in a sine-shaped well of the limiting hop's r²SCAN height, length and mass. That leaves out the entropy and the number of equivalent hops, which can add two or more decades, and an error of 0.1 eV is 0.75 decades at 400 °C.", "one interstitial's passages over the highest saddle": {"100 °C": {"r²SCAN": -14.8, "PBEsol": -15.1, "RPBE": -13.0, "optB86b-vdW": -13.8}, "400 °C": {"r²SCAN": -2.3, "PBEsol": -2.5, "RPBE": -1.3, "optB86b-vdW": -1.8}, "800 °C": {"r²SCAN": 3.5, "PBEsol": 3.4, "RPBE": 4.1, "optB86b-vdW": 3.8}}}, "the lowest form, in r²SCAN": {"form": "The guest lies off the sites, 1.86 Å from the nearest.", "guest's nearest atoms' distances, Å": {"C": [1.81, 1.81, 1.81, 1.82], "Ti": [2.09, 2.1, 2.1, 2.1]}, "guest's Bader charge, e": 1.57, "guest's Bader volume, Å³": 1.4, "guest's moment, μB": 0.0, "relaxation volume, Å³": 8.1, "atoms around the guest (x y z from it, Å)": "C -1.05 1.04 1.04; C 1.04 -1.05 1.04; C 1.04 1.04 -1.05; C -1.05 -1.05 -1.05; Ti 1.21 1.21 1.21; Ti -1.22 -1.22 1.20; Ti 1.20 -1.22 -1.22; Ti -1.22 1.20 -1.22"}, "the highest saddle, in r²SCAN": {"on a hop in which": "the guest moves 2.18 Å", "guest's nearest atoms' distances, Å": {"C": [1.59, 1.59], "Ti": [1.96, 1.96]}, "guest's Bader charge, e": 1.54, "guest's Bader volume, Å³": 1.7, "guest's moment, μB": 0.0, "relaxation volume, Å³": 10.8, "atoms around the guest (x y z from it, Å)": "C 1.13 0.00 1.13; C -1.13 0.00 -1.13; Ti -1.39 0.00 1.39; Ti 1.39 0.00 -1.39; Ti 1.08 2.12 1.08; Ti -1.08 -2.12 -1.08; Ti 1.08 -2.13 1.08; Ti -1.08 2.13 -1.08; C -1.11 -2.14 1.11; C -1.11 2.14 1.11; C 1.11 2.14 -1.11; C 1.11 -2.14 -1.11; Ti 1.09 0.00 3.29; Ti 3.29 0.00 1.09; Ti -3.29 0.00 -1.09; Ti -1.09 0.00 -3.29"}, "path": {"about": "Energies here are r²SCAN's with the quicker settings, over form A, which is the lowest with the final ones. These hops can be repeated without end, and each round advances the guest by 2.16 Å along [1 0 0] on average.", "forms": {"A": {"energy, eV": 0.0, "form": "The guest lies off the sites, 1.86 Å from the nearest."}}, "hops": [{"from": "A", "to": "A", "in which": "the guest moves 2.18 Å", "top, eV": 2.18}]}, "run_times": ["r²SCAN relaxation of the perfect supercell, in our DFT code (128 atoms): 61 s on 16 vCPUs (AMD EPYC).", "r²SCAN single points at the full cutoff, on the fine mesh with a search for lower electronic states, and on the coarse mesh, in our DFT code (128 atoms): 355 s on 32 vCPUs (AMD EPYC).", "single points in PBEsol, RPBE, optB86b-vdW, in our DFT code (128 atoms): 114 s on 8 vCPUs (AMD EPYC).", "relaxations of a reference crystal or molecule in each functional, in our DFT code, 8 runs (2 to 8 atoms): 4 to 12 s each on 8 vCPUs (AMD EPYC).", "a search for forms and paths with the learned potential PET-OMat-S 1.0, which only proposes structures (129 atoms): 474 s on 8 vCPUs (Intel Xeon).", "a stretch of the search for the lowest path, which is many r²SCAN relaxations and elastic bands, in our DFT code (129 atoms): 51 s on one H100.", "r²SCAN single points at the full cutoff, on the fine mesh with a search for lower electronic states, and on the coarse mesh, in our DFT code, 2 runs (129 atoms): 30 to 35 s each on one H100.", "single points in PBEsol, RPBE, optB86b-vdW, in our DFT code (129 atoms): 13 s on one H100."]}